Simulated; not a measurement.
{"formula": "MgZrAu", "space_group": "P6_3/mmc", "property": "orbital make-up of the electronic states", "method": {"name": "r²SCAN, with Löwdin's projections of the states", "program": "our DFT code", "known_error": "In our tests on 61 crystals, our DFT code and VASP agreed within 0.05 eV on a centre and 1 point on a share nine times in ten, but another choice of orbitals often changes a share by 10 to 60% of itself, and typically moves a centre by 0.1 eV, or by 0.3 for an early metal's d and 0.7 for a metal's p."}, "notes": ["Our DFT code projects the states on free atoms' orbitals, made orthogonal by Löwdin's method, and our own script averages over energy, so counts and shares are approximate.", "A shell's centre is the mean energy of the middle 80% of its filled states, over all its element's atoms, and its marks are the means around their 10% and 90% points. Its count includes its share of the bonds, so a formally empty shell has one too.", "Energies are from the Fermi level, and states are counted down to −12 eV, or −17 for Zr 4d. A shell may have gaps between its marks, so its centre is a mean and needn't be a level. Weight in a distant band can pull a mark far out, and the centre too.", "Densities of states are of both spins, and are converged to about 5%, except beside narrow peaks and in dips. Those at the Fermi level are averaged over about 0.1 eV, so beside a steep edge they take in its tail.", "The rest of the states lies in shells that aren't named, such as most elements' outer s, or in no orbital, as between the atoms. Most metals' empty p shells aren't projected on, so their neighbours' counts and shares take in part of that weight.", "These states are calculated without spin–orbit coupling, which would split Au 5d."], "values": {"filled_shells": {"Zr 4d": {"electrons_per_atom": 3.5, "centre_eV": -2.09, "lower_mark_eV": -5.6, "upper_mark_eV": -0.3}, "Au 5d": {"electrons_per_atom": 9.5, "centre_eV": -5.37, "lower_mark_eV": -5.9, "upper_mark_eV": -4.6}}, "states_at_the_fermi_level_per_eV_per_atom": 0.58, "mean_states_per_eV_per_atom_in_ranges_from_the_fermi_level": {"−1.5 to 0 eV": 0.65, "−0.3 to 0 eV": 0.64, "0 to 0.3 eV": 0.51, "0 to 1.5 eV": 0.46}, "shares_at_the_fermi_level_percent": {"Zr 4d": 72, "Au 5d": 6, "the rest": 21}, "states_at_the_fermi_level_per_eV_per_atom_of_its_element": {"Zr 4d": 1.26, "Au 5d": 0.11}}, "structure": {"cell": {"a": 4.819, "c": 5.885}, "sites": [["Mg", "2a", 0, 0, 0], ["Zr", "2c", "1/3", "2/3", 0.25], ["Au", "2d", "1/3", "2/3", 0.75]], "relaxed_in": "r²SCAN", "starting_structure": "a guess, made by putting other elements into another crystal's structure, and relaxing or resizing it with learned potentials"}, "ground_state": {"method": "r²SCAN", "program": "our DFT code", "energy_above_hull_meV_per_atom": 0, "magnetic_order": "none"}, "notes_on_the_results": {"notes": ["Within 1.5 eV of the Fermi level the density of states, per eV and atom and averaged over about 0.1 eV, is highest (1.37) at the upper end of that range. Within 1.5 eV of the Fermi level it is lowest (0.20) at +0.80 eV.", "The remaining notes are on the crystal's structure and ground state.", "The crystal's relaxation began in space group Pnma with 12 atoms in the primitive cell, and ended within 0.03 Å of the higher symmetry of space group P6_3/mmc."]}, "run_times": {"this_property": ["Our DFT code, r²SCAN single point with density of states (6 atoms, 486 k-points, 2,816-point k-mesh for the density of states): 23 s on 4 vCPUs (AMD EPYC)."]}}